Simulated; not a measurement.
{"series": "Pairs of Li on a site of Ga with a defect on a site of Ga in wurtzite GaN, at the charge -2", "what_changes": "the partner", "about": "These values are gathered from the members' own records, and the series may have further members that aren't given here. A pair of members is compared in the methods that have both. The methods disagree on it if two put it in opposite orders, each by more than any stated margin, and it's otherwise too close to tell if one is within that margin. Signs are counted likewise. A percentage is null where the mean size is within the margin. Agreement between methods doesn't show that they're right.", "quantities": [{"quantity": "the relaxation volume with the Fermi level tied to the valence band's edge, in Å³", "methods_and_checks": ["Plane-wave PAW DFT, from supercells' stresses, with each method on its own lattice. Against measurements, and as a share of their mean size, HSE06 missed the volumes of 12 dopants in Si, Ge, GaAs and diamond by 20% on average, the pressure shifts of 16 levels in Si, Ge, GaAs and InP by 19%, and the traceless dipoles of 6 defects in Si and diamond by 26%, with every clear sign right. Most of those levels' shifts are largely the band's own. No other host was checked, and so no oxide or nitride."], "members": [{"member": "B on a site of Ga", "HSE06": -11.4, "DD-r²SCAN": -11.0, "r²SCAN": -11.6}, {"member": "Fe on a site of Ga", "HSE06": 2.8, "DD-r²SCAN": 2.8, "r²SCAN": 2.2}, {"member": "Mg on a site of Ga", "note": "In the search this pair lay above its separated parts at every Fermi level, so it isn't bound, and would last only while they can't move.", "HSE06": 5.8, "DD-r²SCAN": 5.6, "r²SCAN": 5.0}, {"member": "Mn on a site of Ga", "HSE06": 3.5, "DD-r²SCAN": 3.6, "r²SCAN": 2.8}, {"member": "Zn on a site of Ga", "note": "In the search this pair lay above its separated parts at every Fermi level, so it isn't bound, and would last only while they can't move.", "HSE06": 4.5, "DD-r²SCAN": 4.3, "r²SCAN": 3.2}], "agreement": {"margin": 0.7, "all methods": {"on_each_member's_sign": {"agree": 5, "disagree": 0}, "on_each_pair's_order": {"agree": 8, "disagree": 0, "too_close_to_tell": 2}}, "DD-r²SCAN against HSE06": {"on_each_member's_sign": {"agree": 5, "disagree": 0}, "on_each_pair's_order": {"agree": 8, "disagree": 0, "too_close_to_tell": 2}, "mean_difference": 0.02, "mean_absolute_difference_as_percent_of_the_mean_size": 3.2, "mean_absolute_difference_in_changes_between_members_as_percent_of_their_mean_size": 4.2}, "r²SCAN against HSE06": {"on_each_member's_sign": {"agree": 5, "disagree": 0}, "on_each_pair's_order": {"agree": 8, "disagree": 0, "too_close_to_tell": 2}, "mean_difference": -0.72, "mean_absolute_difference_as_percent_of_the_mean_size": 12.9, "mean_absolute_difference_in_changes_between_members_as_percent_of_their_mean_size": 6.6}}}]}